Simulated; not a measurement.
{"formula": "PbAl2O5", "space_group": "Cmcm", "property": "band gap", "method": {"name": "HSE06, without phonons or spin–orbit coupling, but for the values that name the coupling", "program": "dft", "known_error": "In our tests on 150 semiconductors to which it gave 1 to 4 eV, HSE06 missed the measured gap by 0.3 eV on average, and was up to about 1 eV too narrow in ionic ones."}, "notes": ["HSE06's band edges were sought on its k-mesh, at points where the ground state's bands lie at or near their edges, and where its own levels pointed to a narrower gap. So a place that symmetry doesn't fix is usually taken from those bands, and is only rough.", "The change that spin–orbit coupling makes to the gap is from HSE06 made self-consistent with it.", "Coordinates of k are in the reciprocal axes of the conventional cell."], "values": {"band_gap_eV": 2.93, "gap_type": "indirect", "valence_top_at": "near k = (0.17, 1, 0)", "conduction_bottom_at": "Γ", "least_direct_gap_eV": 3.28, "least_direct_gap_at": "Γ", "band_gap_with_spin_orbit_eV": 2.95, "least_direct_gap_with_spin_orbit_eV": 3.3}, "structure": {"cell": {"a": 3.616, "b": 9.73, "c": 10.544}, "sites": [["Pb", "4c", 0, 0.1801, 0.25], ["Al", "8f", 0, 0.1381, 0.5481], ["O", "4c", 0, 0.79, 0.25], ["O", "8f", 0, 0.0397, 0.1037], ["O", "8f", 0, 0.309, 0.0601]], "relaxed_in": "r²SCAN", "starting_structure": "a guess, made by putting other elements into a known structure and scaling its cell"}, "ground_state": {"method": "r²SCAN", "program": "dft", "energy_above_hull_meV_per_atom": 121, "band_gap_eV": 2.02, "band_gap_with_spin_orbit_eV": 2.04, "magnetic_order": "none"}, "run_times": {"this_property": ["HSE06 single point with band energies, 2 runs (16 atoms): 12 s (24 k-points, bands at 2 k-points) and 31 s (96 k-points, bands at 3 k-points) on 16 vCPUs (Intel Xeon).", "HSE06+SOC single point with band energies (16 atoms, 24 k-points, bands at 2 k-points): 65 s on 16 vCPUs (Intel Xeon).", "Together these used 29 vCPU-minutes."]}}